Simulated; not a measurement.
{"material": "F-43m GaAs(110) on P4₂/mnm MnF₂(100)", "family": "junctions of semiconductors and insulators", "design": {"substrate": "MnF2", "film": "GaAs", "fit": 1}, "method": "One abrupt interface between two stoichiometric slabs in vacuum, at 0 K, with the film strained to the substrate. Indices are on the axes of each space group's standard setting. Each crystal was relaxed beforehand in r²SCAN+rVV10 in VASP. The learned potential PET-MAD ranked its faces and endings, and with D3 chose the arrangement, and but for magnetic metals and some other magnets set the film's thinning and inner displacements and each slab's far face, which DFT holds as they are. r²SCAN+rVV10 in our DFT code (PAW, 480 eV, dipole correction) relaxed up to 6 Å on each side of the interface, and the same atoms of each slab alone, for up to three pairs of endings. The values are those of the pair with the highest work of separation less the cost of its two cuts, which is the potential's less what the bare slabs gain in DFT. Band edges are those of the unstrained bulk crystals in HSE06, plus any spin–orbit shift from r²SCAN in VASP, lined up by the atoms' potentials in each slab's middle, and followed to the interface along any field there.", "check_against_measurements": {"summary": "The valence offsets were compared with published measurements on 103 pairs, whatever face was measured, and the conduction offsets on 40, many of them derived from measured gaps. They were 0.91 and 0.93 eV off (root mean square). Half of the valence offsets were within 0.38 eV, but 19 missed by over 1 eV, and the worst by 3.9 eV. Sorted afterwards, those with a face that is said to be made neutral by a partly filled plane, or with a warning of a field, did no better than predicting no change, and those with a gap of over 6 eV were about 1.2 eV off. The work and the dipole are unchecked. About a fifth of the library was added after this comparison: most of its magnets, ordered alloys and semimetals, every crystal of over 24 atoms, and those with Pr, Nd or a noble gas.", "properties": {"valence offset": {"bar": "missed, with a mean error in a change of 0.92 eV, against a bar of 0.35 and 1.76 for predicting no change", "least_change_taken_as_resolved": "0.95 eV"}, "conduction offset": {"bar": "missed, with a mean error in a change of 0.70 eV, against a bar of 0.35 and 1.42 for predicting no change", "least_change_taken_as_resolved": "0.95 eV"}}}, "known_limit": "Our DFT code often warns that a k-mesh, which is shifted off Γ, lacks the crystal's symmetry. For 107 bulk crystals with that warning, the HSE06 gaps were within 0.1 eV of VASP's. Its effect on the slabs is untested.", "warnings": ["HSE06 can miss a magnet's gap by over 1 eV. It makes those of iron(III)'s and chromium(III)'s oxides too wide, and those of manganese(II)'s compounds too narrow.", "Nothing tests how far the two crystals would react in time, or whether this interface could be grown. Other faces, endings or oxygen contents can give very different values."], "caution": "Some of these results are doubtful; see the notes after them.", "substrate": {"formula": "MnF2", "space_group": "P4_2/mnm", "lattice_lengths_A": [4.835, 4.835, 3.29], "face": "(100)", "cells_in_the_ending": 1, "outer_planes_before_relaxing": "F, Mn at 0.9 Å, F at 1.9 Å, F at 2.4 Å", "on_the_relaxed_bare_face": "each element's outermost atom lies at a depth of 0.0 Å for F and 0.9 Å for Mn", "space_group_note": "The group is that without the spins. The cell was relaxed in a magnetic order of lower symmetry.", "hse06_gap_eV": 4.82, "r2scan_rvv10_gap_without_spin_orbit_coupling_eV": 2.88, "spin_orbit_coupling_included": false, "bare_ionisation_energy_eV": 7.56, "bare_electron_affinity_eV": 2.74}, "film": {"formula": "GaAs", "space_group": "F-43m", "lattice_lengths_A": [5.65, 5.65, 5.65], "face": "(110)", "cells_in_the_ending": 1, "outer_planes_before_relaxing": "GaAs, GaAs at 2.0 Å", "on_the_relaxed_bare_face": "each element's outermost atom lies at a depth of 0.0 Å for As and 0.7 Å for Ga", "note": "The lattice lengths are the unstrained crystal's, and the bare levels the strained film's.", "hse06_gap_eV": 1.31, "r2scan_rvv10_gap_without_spin_orbit_coupling_eV": 1.02, "spin_orbit_coupling_included": true, "bare_ionisation_energy_eV": 5.23, "bare_electron_affinity_eV": 3.92}, "fit": "2 cells of GaAs(110) on 3 of MnF₂(100), with [001] along [01-1], in 47.7 Å² and 120 atoms; the film is strained by +4.8% and +0.9% in the plane and −1.3% along its normal", "values": {"valence_offset_eV": 2.16, "conduction_offset_eV": -1.35, "work_of_separation_J_per_m2": 0.45, "shortest_distance_across_A": 1.96, "interface_dipole_eV": -0.17, "alignment": "straddling (type I), with the lower conduction edge in GaAs and the higher valence edge in GaAs"}, "standard_errors": {}, "definitions": {"valence_offset_eV": "The film's valence edge less the substrate's.", "conduction_offset_eV": "The film's conduction edge less the substrate's.", "work_of_separation_J_per_m2": "The energy to part the interface into two relaxed slabs, with the film still strained.", "shortest_distance_across_A": "The shortest distance between an atom of the substrate and one of the film.", "interface_dipole_eV": "How far joining raises the film's levels against the substrate's, from where a common vacuum level puts them."}, "search": ["the learned potential PET-MAD, with D3's dispersion, relaxed 32 placings, and has a work of separation of 0.31 J/m² for this one", "MnF₂ ends, before relaxing and in one cell of its face, in F, Mn at 0.9 Å, F at 1.9 Å, F at 2.4 Å", "GaAs ends, before relaxing and in one cell of its face, in GaAs, GaAs at 2.0 Å", "the potential has no spin, and was given Zn in place of Mn", "in the search, magnetic MnF₂ kept its bulk's structure throughout"], "other_endings": [], "bonding": "shortest distance across 1.96 Å (Ga–F, the film's atom first); contacts within 1.17 times their covalent radii and 0.7 Å of both atoms' shortest: Ga–F 2.1 per nm² at 1.96 Å, As–Mn 2.1 per nm² at 2.64 Å", "magnetism": ["bulk MnF₂ is antiferromagnetic, with 4.6 µB on Mn, which came lowest from 7 collinear starts in VASP's r²SCAN before it was relaxed, by 15 meV for each magnetic atom; longer and non-collinear orders weren't tried, and the real crystal's may differ", "in our DFT code's spheres, which differ from VASP's, its magnetic atoms nearest the interface have 4.0 to 4.1 µB on Mn, against 4.1 µB on Mn at the bare face; inside the slab they have 4.2 µB on Mn", "MnF₂'s cells are counted as magnetic ones, and its slab's moments needn't cancel", "with spins started as in the bulk, the joined cell has 0.0 µB, and its parts 0.0"], "moments_of_the_structures_atoms_bohr_magnetons": [-0.07, -4.18, -0.02, 0.02, 4.2, 0.03, -0.03, -4.2, -0.03, 0.03, 4.2, 0.03, -0.03, -4.2, -0.03, 0.03, 4.2, 0.03, -0.03, -4.18, -0.02, 0.04, 4.13, 0.04, -0.07, -4.18, -0.02, 0.02, 4.2, 0.03, -0.03, -4.2, -0.03, 0.03, 4.2, 0.03, -0.03, -4.2, -0.03, 0.03, 4.2, 0.03, -0.02, -4.18, -0.02, 0.03, 4.12, 0.07, -0.07, -4.18, -0.02, 0.02, 4.2, 0.03, -0.03, -4.2, -0.03, 0.03, 4.2, 0.03, -0.03, -4.2, -0.03, 0.03, 4.2, 0.03, -0.03, -4.16, -0.03, 0.02, 4.04, 0.07, 0.0, -0.0, 0.0, 0.0, 0.0, -0.0, 0.0, 0.0, 0.0, -0.0, 0.0, 0.0, 0.0, -0.0, 0.0, 0.0, 0.0, 0.0, 0.0, 0.0, 0.0, 0.0, 0.0, -0.01, 0.0, -0.0, 0.0, 0.0, 0.0, -0.0, 0.0, 0.0, 0.0, -0.0, 0.0, 0.0, 0.0, -0.0, 0.0, 0.0, 0.0, 0.0, 0.0, 0.0, 0.0, 0.0, 0.0, 0.0], "structure": {"cell_A": [[3.29, 4.835, 0.0], [-6.579, 4.835, 0.0], [0.0, 0.0, 56.0]], "symbols": "F Mn F F Mn F F Mn F F Mn F F Mn F F Mn F F Mn F F Mn F F Mn F F Mn F F Mn F F Mn F F Mn F F Mn F F Mn F F Mn F F Mn F F Mn F F Mn F F Mn F F Mn F F Mn F F Mn F F Mn F Ga As Ga As Ga As Ga As Ga As Ga As Ga As Ga As Ga As Ga As Ga As Ga As Ga As Ga As Ga As Ga As Ga As Ga As Ga As Ga As Ga As Ga As Ga As Ga As", "substrate_atoms": 72, "positions_from_the_learned_potential_A": [[-3.29, 6.31, 6.61], [-1.64, 7.25, 7.56], [-3.29, 8.2, 8.51], [-1.64, 5.78, 9.03], [-3.29, 9.67, 9.98], [-4.93, 3.89, 10.93], [-3.29, 6.31, 11.45], [-1.64, 7.25, 12.4], [-3.29, 8.2, 13.34], [-1.64, 5.78, 13.87], [-3.29, 9.67, 14.81], [-4.93, 3.89, 15.76], [-3.29, 6.31, 16.28], [-1.64, 7.25, 17.23], [-3.29, 8.2, 18.18], [-1.64, 5.78, 18.7], [0.0, 0.0, 19.65], [-4.93, 3.89, 20.6], [-3.29, 6.31, 21.12], [-1.64, 7.25, 22.07], [-3.29, 8.2, 23.02], [-1.64, 5.78, 23.54], [-3.29, 4.84, 24.48], [-4.93, 3.89, 25.43], [-0.0, 1.47, 6.61], [1.64, 2.42, 7.56], [0.0, 3.37, 8.51], [-4.93, 5.78, 9.03], [-0.0, 4.84, 9.98], [1.64, 3.89, 10.93], [-0.0, 1.47, 11.45], [1.64, 2.42, 12.4], [0.0, 3.37, 13.34], [-4.93, 5.78, 13.87], [-0.0, 4.84, 14.81], [1.64, 3.89, 15.76], [-0.0, 1.47, 16.28], [1.64, 2.42, 17.23], [0.0, 3.37, 18.18], [-4.93, 5.78, 18.7], [-0.0, 4.84, 19.65], [1.64, 3.89, 20.6], [0.0, 1.47, 21.12], [1.64, 2.42, 22.07], [-0.0, 3.37, 23.02], [-4.93, 5.78, 23.54], [0.0, 0.0, 24.48], [1.64, 3.89, 25.43], [0.0, 6.31, 6.61], [-1.64, 2.42, 7.56], [-3.29, 3.37, 8.51], [1.64, 5.78, 9.03], [-3.29, 4.84, 9.98], [-1.64, 3.89, 10.93], [0.0, 6.31, 11.45], [-1.64, 2.42, 12.4], [-3.29, 3.37, 13.34], [1.64, 5.78, 13.87], [-3.29, 4.84, 14.81], [-1.64, 3.89, 15.76], [0.0, 6.31, 16.28], [-1.64, 2.42, 17.23], [-3.29, 3.37, 18.18], [1.64, 5.78, 18.7], [-3.29, 4.84, 19.65], [-1.64, 3.89, 20.6], [0.0, 6.31, 21.12], [-1.64, 2.42, 22.07], [-3.29, 3.37, 23.02], [1.64, 5.78, 23.54], [-0.0, 4.84, 24.48], [-1.64, 3.89, 25.43], [-2.3, 6.22, 48.74], [-3.25, 8.39, 49.39], [-5.83, 4.67, 47.29], [-3.36, 4.64, 47.22], [-2.53, 5.9, 45.24], [-3.34, 8.3, 45.26], [-5.83, 4.68, 43.28], [-3.36, 4.66, 43.28], [-2.54, 5.89, 41.31], [-3.36, 8.28, 41.31], [-5.83, 4.68, 39.34], [-3.36, 4.66, 39.34], [-2.54, 5.89, 37.36], [-3.36, 8.28, 37.36], [-5.83, 4.68, 35.39], [-3.36, 4.66, 35.39], [-2.54, 5.89, 33.42], [-3.36, 8.28, 33.42], [-5.83, 4.71, 31.46], [-3.35, 4.66, 31.46], [-2.52, 5.92, 29.49], [-3.38, 8.26, 29.52], [-5.63, 4.97, 27.99], [-3.29, 4.87, 27.45], [0.99, 3.8, 48.74], [0.04, 5.97, 49.39], [-2.54, 2.25, 47.29], [-0.07, 2.22, 47.22], [0.76, 3.49, 45.24], [-0.05, 5.88, 45.26], [-2.54, 2.26, 43.28], [-0.07, 2.24, 43.28], [0.75, 3.47, 41.31], [-0.07, 5.86, 41.31], [-2.54, 2.26, 39.34], [-0.07, 2.24, 39.34], [0.75, 3.47, 37.36], [-0.07, 5.86, 37.36], [-2.54, 2.26, 35.39], [-0.07, 2.24, 35.39], [0.75, 3.47, 33.42], [-0.07, 5.86, 33.42], [-2.52, 2.25, 31.45], [-0.04, 2.27, 31.42], [0.74, 3.44, 29.32], [-0.06, 5.86, 29.46], [-2.32, 2.65, 27.94], [-0.02, 2.25, 27.27]], "relaxed_positions_A": [[-3.29, 6.31, 6.61], [-1.64, 7.25, 7.56], [-3.29, 8.2, 8.51], [-1.64, 5.78, 9.03], [-3.29, 9.67, 9.98], [-4.93, 3.89, 10.93], [-3.29, 6.31, 11.45], [-1.64, 7.25, 12.4], [-3.29, 8.2, 13.34], [-1.64, 5.78, 13.87], [-3.29, 9.67, 14.81], [-4.93, 3.89, 15.76], [-3.29, 6.31, 16.28], [-1.64, 7.25, 17.23], [-3.29, 8.2, 18.18], [-1.64, 5.78, 18.7], [0.0, 0.0, 19.65], [-4.96, 3.87, 20.58], [-3.29, 6.25, 21.2], [-1.7, 7.27, 22.12], [-3.37, 8.27, 23.06], [-1.66, 5.91, 23.77], [-3.28, 4.79, 24.59], [-5.7, 3.95, 25.74], [0.0, 1.47, 6.61], [1.64, 2.42, 7.56], [0.0, 3.37, 8.51], [-4.93, 5.78, 9.03], [0.0, 4.84, 9.98], [1.64, 3.89, 10.93], [0.0, 1.47, 11.45], [1.64, 2.42, 12.4], [0.0, 3.37, 13.34], [-4.93, 5.78, 13.87], [0.0, 4.84, 14.81], [1.64, 3.89, 15.76], [0.0, 1.47, 16.28], [1.64, 2.42, 17.23], [0.0, 3.37, 18.18], [-4.93, 5.78, 18.7], [0.0, 4.84, 19.65], [1.64, 3.82, 20.55], [-0.04, 1.42, 21.18], [1.64, 2.36, 22.05], [0.06, 3.36, 22.93], [-4.94, 5.81, 23.75], [-0.22, 0.21, 24.42], [1.44, 4.97, 25.74], [0.0, 6.31, 6.61], [-1.64, 2.42, 7.56], [-3.29, 3.37, 8.51], [1.64, 5.78, 9.03], [-3.29, 4.84, 9.98], [-1.64, 3.89, 10.93], [0.0, 6.31, 11.45], [-1.64, 2.42, 12.4], [-3.29, 3.37, 13.34], [1.64, 5.78, 13.87], [-3.29, 4.84, 14.81], [-1.64, 3.89, 15.76], [0.0, 6.31, 16.28], [-1.64, 2.42, 17.23], [-3.29, 3.37, 18.18], [1.64, 5.78, 18.7], [-3.29, 4.84, 19.65], [-1.65, 3.89, 20.6], [-0.07, 6.34, 21.13], [-1.73, 2.49, 22.12], [-3.45, 3.56, 22.91], [1.45, 5.7, 23.35], [-0.1, 4.65, 24.53], [-1.71, 3.44, 24.76], [-2.07, 6.15, 48.44], [-3.02, 8.32, 49.1], [-5.6, 4.6, 47.0], [-3.13, 4.57, 46.92], [-2.3, 5.83, 44.94], [-3.11, 8.23, 44.97], [-5.6, 4.61, 42.99], [-3.13, 4.58, 42.99], [-2.31, 5.82, 41.01], [-3.13, 8.21, 41.01], [-5.6, 4.61, 39.04], [-3.13, 4.58, 39.04], [-2.31, 5.82, 37.07], [-3.13, 8.21, 37.07], [-5.6, 4.61, 35.1], [-3.13, 4.58, 35.1], [-2.31, 5.82, 33.13], [-3.13, 8.21, 33.13], [-5.6, 4.63, 31.17], [-3.12, 4.58, 31.15], [-2.27, 5.86, 29.2], [-3.14, 8.19, 29.22], [-5.46, 4.76, 27.5], [-3.04, 4.65, 27.21], [1.22, 3.73, 48.44], [0.27, 5.9, 49.1], [-2.31, 2.18, 47.0], [0.16, 2.15, 46.92], [0.99, 3.41, 44.94], [0.18, 5.81, 44.97], [-2.31, 2.19, 42.99], [0.16, 2.17, 42.99], [0.98, 3.4, 41.01], [0.16, 5.79, 41.01], [-2.31, 2.19, 39.04], [0.16, 2.17, 39.04], [0.98, 3.4, 37.07], [0.16, 5.79, 37.07], [-2.31, 2.19, 35.1], [0.16, 2.17, 35.1], [0.98, 3.4, 33.13], [0.16, 5.79, 33.13], [-2.3, 2.2, 31.17], [0.17, 2.18, 31.14], [0.99, 3.36, 29.1], [0.19, 5.75, 29.19], [-2.03, 2.42, 27.59], [0.31, 2.21, 27.03]], "largest_force_eV_per_A": 0.076}, "notes_on_the_results": {"warnings": ["The crystals have begun to react or mix, and the values include that. These atoms have lost at least half of their shortest bonds to their own crystal, and are bonded to the other: 1 F of MnF₂ (from Mn to Ga)."]}, "run_times": ["structure search with the learned potential PET-MAD and D3 (120 atoms): 176 s on 16 vCPUs (AMD EPYC).", "r²SCAN+rVV10 potentials and edges of a bulk crystal in our DFT code, 2 runs (2 to 6 atoms): 6 to 9 s each on 16 vCPUs (AMD EPYC, Intel Xeon).", "HSE06 band edges of a bulk crystal in our DFT code, 2 runs (2 to 6 atoms): 11 to 20 s each on 16 vCPUs (Intel Xeon).", "r²SCAN+rVV10 relaxation of a slab in our DFT code, 5 runs (48 to 120 atoms): 29 to 3,706 s each on 16 vCPUs (AMD EPYC, Intel Xeon).", "r²SCAN+rVV10 single point of a slab in our DFT code (120 atoms): 171 s on 60 vCPUs (AMD EPYC).", "r²SCAN+rVV10 single point of a slab in our DFT code, 2 runs (48 to 72 atoms): 35 to 96 s each on 16 vCPUs (AMD EPYC)."]}